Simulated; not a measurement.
{"material": "P6₃/mmc Pt₂B(0001) on Fm-3m PbSe(111)", "family": "metals on semiconductors and insulators", "design": {"substrate": "PbSe", "film": "Pt2B", "fit": 1}, "method": "One abrupt interface between two stoichiometric slabs in vacuum, at 0 K, with the film strained to the substrate. Indices are on the axes of each space group's standard setting. Each crystal was relaxed beforehand in r²SCAN+rVV10 in VASP. The learned potential PET-MAD ranked its faces and endings, and with D3 chose the arrangement, and but for magnetic metals and some other magnets set the film's thinning and inner displacements and each slab's far face, which DFT holds as they are. r²SCAN+rVV10 in our DFT code (PAW, 480 eV, dipole correction) relaxed up to 6 Å on each side of the interface, and the same atoms of each slab alone, for up to three pairs of endings. The values are those of the pair with the highest work of separation less the cost of its two cuts, which is the potential's less what the bare slabs gain in DFT. Band edges are those of the unstrained bulk crystals in HSE06, plus any spin–orbit shift, lined up by the atoms' potentials in each slab's middle, and followed to the interface along any field there. The spin–orbit shifts of PbSe are HSE06's own, on that build. They're how far the whole zone's edges move, against the mean potential, when the coupling is turned on.", "check_against_measurements": {"summary": "The barriers were compared with published measurements on 249 pairs, whatever face was measured and with a pair's two barriers related by its measured gap, and were 0.45 eV off for electrons and 0.53 for holes (root mean square), with the largest misses on wide gaps. Their differences between two substrates under one metal beat predicting none, though for electrons only narrowly without the gaps of over 5 eV, but those between two metals on one substrate didn't: they were 0.44 eV off against 0.38, though 70% of those measured at 0.2 eV or more had the right sign. The works were compared with those of 62 pairs, mostly from liquid drops on ceramics or glass and then raised by 28% (the median by which the solid metals' calculated surface energies exceed their liquids' measured surface tensions), and were 0.76 J/m² too high on average, most of all on nitrides, SiC and diamond, and their differences were worse than predicting none (1.04 against 0.54 J/m²). The dipole is unchecked. Where two metals' barriers were calculated to differ by 0.65 eV or more, the measured difference was typically a third of that, so a ranking of metals is the calculation's, and may not hold in real contacts. The 25 electron barriers that were calculated at 0.6 eV or less, with 1.5 eV or more for holes, were 0.5 eV too low on average. About a fifth of the library was added after this comparison: most of its magnets, ordered alloys and semimetals, every crystal of over 24 atoms, and those with Pr, Nd or a noble gas. Eleven electron barriers with those metals, seven of them Cr's, were then 0.77 eV off, or 0.43 without Cr on BN, which was 2.2 eV too low. Three more were stopped unfinished.", "properties": {"electron barrier": {"bar": "missed, with an error in a change of substrate of 0.63 eV, against a bar of 0.40 and 1.31 for predicting no change", "least_change_taken_as_resolved": "0.65 eV"}, "hole barrier": {"bar": "missed, with an error in a change of substrate of 0.80 eV, against a bar of 0.40 and 1.71 for predicting no change", "least_change_taken_as_resolved": "0.8 eV"}}, "failed": {"a barrier's change between two metals on one substrate": "an error of 0.44 eV, against a bar of 0.40 and 0.38 for predicting no change", "work of separation": "an error in a change of 1.04 J/m², against a bar of 0.45 and 0.54 for predicting no change"}}, "known_limit": "Against measurements of liquid metals on crystals with a gap, this method's works of separation did worse than predicting no change. They are those of ideal, clean faces, and can be many times the measured ones, above all on diamond, SiC and nitrides. Our DFT code often warns that a k-mesh, which is shifted off Γ, lacks the crystal's symmetry. For 107 bulk crystals with that warning, the HSE06 gaps were within 0.1 eV of VASP's. Its effect on the slabs is untested.", "warnings": ["Nothing tests how far the two crystals would react in time, or whether this interface could be grown. Other faces, endings or oxygen contents can give very different values."], "caution": "Some of these results are doubtful; see the notes after them.", "substrate": {"formula": "PbSe", "space_group": "Fm-3m", "lattice_lengths_A": [6.145, 6.145, 6.145], "face": "(111)", "cells_in_the_ending": 2, "outer_planes_before_relaxing": "Pb, Se₂ at 1.8 Å", "on_the_relaxed_bare_face": "each element's outermost atom lies at a depth of 0.0 Å for Pb and 1.3 Å for Se", "hse06_gap_eV": 0.15, "r2scan_rvv10_gap_without_spin_orbit_coupling_eV": 0.57, "spin_orbit_coupling_included": true, "bare_ionisation_energy_eV": 4.08, "bare_electron_affinity_eV": 3.93}, "film": {"formula": "Pt2B", "space_group": "P6_3/mmc", "lattice_lengths_A": [2.923, 2.923, 10.326], "face": "(0001)", "cells_in_the_ending": 1, "outer_planes_before_relaxing": "Pt, B at 1.4 Å, Pt at 2.8 Å", "on_the_relaxed_bare_face": "each element's outermost atom lies at a depth of 0.0 Å for Pt and 1.4 Å for B", "note": "The lattice lengths are the unstrained crystal's, and the bare levels the strained film's.", "bare_work_function_eV": 5.43}, "fit": "9 cells of Pt₂B(0001) on 4 of PbSe(111), with [1-210] along [10-1], in 65.4 Å² and 137 atoms; the film is strained by −0.9% and −0.9% in the plane and +1.2% along its normal", "values": {"electron_barrier_eV": 0.12, "hole_barrier_eV": 0.03, "work_of_separation_J_per_m2": 0.87, "shortest_distance_across_A": 2.75, "interface_dipole_eV": 1.39}, "standard_errors": {"electron_barrier_eV": 0.2, "hole_barrier_eV": 0.2, "interface_dipole_eV": 0.2}, "definitions": {"electron_barrier_eV": "The substrate's conduction edge less the Fermi level.", "hole_barrier_eV": "The Fermi level less the substrate's valence edge.", "work_of_separation_J_per_m2": "The energy to part the interface into two relaxed slabs, with the film still strained.", "shortest_distance_across_A": "The shortest distance between an atom of the substrate and one of the film.", "interface_dipole_eV": "How far joining raises the film's levels against the substrate's, from where a common vacuum level puts them.", "standard_errors": "Rough allowances for tied endings, a field in a slab, charge in r²SCAN's bands or a semimetal's gap on the k-mesh. They aren't statistical, and leave out the method's own error."}, "search": ["the learned potential PET-MAD, with D3's dispersion, relaxed 32 placings, and has a work of separation of 0.91 J/m² for this one", "PbSe(111) is made neutral by a partly filled outer plane, and ends, before relaxing and in 2 cells of its face, in Pb, Se₂ at 1.8 Å", "Pt₂B ends, before relaxing and in one cell of its face, in Pt, B at 1.4 Å, Pt at 2.8 Å"], "other_endings": [], "bonding": "shortest distance across 2.75 Å (Pt–Pb, the film's atom first); contacts within 1.17 times their covalent radii and 0.7 Å of both atoms' shortest: Pt–Pb 9.2 per nm² at 2.75–3.21 Å", "structure": {"cell_A": [[-8.69, 0.0, 0.0], [4.345, -7.526, 0.0], [0.0, 0.0, 53.76]], "symbols": "Pb Se Se Pb Pb Se Se Pb Pb Se Se Pb Pb Se Se Pb Pb Se Se Pb Pb Se Se Pb Pb Se Se Pb Pb Se Se Pb Pb Se Se Pb Pb Se Se Pb Pb Se Se Pb Pb Se Se Pb Pb Se Se Pb Pb Se Se Pb Pt B Pt Pt B Pt Pt B Pt Pt B Pt Pt B Pt Pt B Pt Pt B Pt Pt B Pt Pt B Pt Pt B Pt Pt B Pt Pt B Pt Pt B Pt Pt B Pt Pt B Pt Pt B Pt Pt B Pt Pt B Pt Pt B Pt Pt B Pt Pt B Pt Pt B Pt Pt B Pt Pt B Pt Pt B Pt Pt B Pt Pt B Pt", "substrate_atoms": 56, "positions_from_the_learned_potential_A": [[-0.1, -5.08, 6.94], [-2.11, -6.23, 8.44], [-0.09, -2.56, 8.32], [2.16, -3.78, 10.25], [-2.23, -3.79, 10.12], [0.05, -4.98, 12.01], [-4.4, -5.05, 11.94], [-2.17, -6.27, 13.75], [-0.0, -2.51, 13.75], [2.17, -3.76, 15.52], [-2.17, -3.76, 15.52], [-0.0, -5.02, 17.3], [-4.35, -5.02, 17.3], [-2.17, -6.27, 19.07], [-0.0, -2.51, 19.07], [2.17, -3.76, 20.85], [-2.17, -3.76, 20.85], [-0.0, -5.02, 22.62], [-4.35, -5.02, 22.62], [-2.17, -6.27, 24.39], [-0.0, -2.51, 24.39], [-6.49, -3.75, 26.1], [-2.2, -3.78, 26.06], [0.05, -4.99, 28.0], [-4.36, -5.03, 27.93], [-2.15, -6.3, 29.61], [-0.04, -2.53, 29.65], [-2.23, -3.8, 31.1], [-2.28, -1.32, 6.94], [-4.28, -2.46, 8.44], [2.08, -6.32, 8.32], [-0.01, -0.01, 10.25], [-4.4, -0.03, 10.12], [-2.12, -1.22, 12.01], [-6.57, -1.28, 11.94], [-4.35, -2.51, 13.75], [2.17, -6.27, 13.75], [-0.0, -0.0, 15.52], [-4.35, -0.0, 15.52], [-2.17, -1.25, 17.3], [-6.52, -1.25, 17.3], [-4.35, -2.51, 19.07], [2.17, -6.27, 19.07], [-0.0, -0.0, 20.85], [-4.35, -0.0, 20.85], [-2.17, -1.25, 22.62], [-6.52, -1.25, 22.62], [-4.35, -2.51, 24.39], [2.17, -6.27, 24.39], [-4.32, -7.51, 26.11], [-4.38, -0.02, 26.06], [-2.13, -1.23, 28.01], [-6.59, -1.3, 27.98], [-4.36, -2.47, 29.61], [2.19, -6.25, 29.6], [0.13, -7.45, 31.15], [0.2, -0.72, 46.82], [-4.15, -6.57, 45.46], [0.19, -0.72, 43.99], [-4.15, -6.57, 41.59], [0.19, -0.71, 40.19], [-4.15, -6.57, 38.79], [0.2, -0.71, 36.39], [-4.17, -6.57, 34.91], [0.2, -0.7, 33.53], [-1.25, -3.23, 46.82], [-1.25, -1.56, 45.46], [-1.25, -3.23, 43.99], [-1.25, -1.55, 41.59], [-1.25, -3.22, 40.19], [-1.26, -1.55, 38.79], [-1.25, -3.22, 36.4], [-1.21, -1.5, 34.95], [-1.23, -3.2, 33.61], [-2.7, -5.74, 46.82], [-2.7, -4.06, 45.46], [-2.7, -5.73, 43.99], [-2.7, -4.06, 41.59], [-2.7, -5.73, 40.19], [-2.7, -4.06, 38.79], [-2.71, -5.74, 36.4], [-2.72, -4.06, 34.98], [-2.7, -5.71, 33.57], [-2.7, -0.72, 46.82], [1.65, -6.57, 45.46], [-2.7, -0.72, 43.99], [1.64, -6.57, 41.59], [-2.7, -0.71, 40.19], [1.64, -6.57, 38.79], [-2.7, -0.71, 36.39], [1.68, -6.54, 34.94], [-2.7, -0.7, 33.57], [-4.15, -3.23, 46.82], [-4.15, -1.56, 45.46], [-4.15, -3.23, 43.99], [-4.15, -1.55, 41.59], [-4.15, -3.22, 40.19], [-4.15, -1.55, 38.79], [-4.16, -3.22, 36.4], [-4.15, -1.56, 34.97], [-4.14, -3.22, 33.57], [3.1, -5.74, 46.82], [-5.6, -4.06, 45.46], [3.09, -5.73, 43.99], [-5.6, -4.06, 41.59], [3.09, -5.73, 40.19], [-5.6, -4.06, 38.79], [3.1, -5.73, 36.38], [-5.62, -4.07, 34.91], [3.1, -5.72, 33.52], [-5.59, -0.72, 46.82], [-1.25, -6.57, 45.46], [-5.6, -0.72, 43.99], [-1.25, -6.57, 41.59], [-5.6, -0.71, 40.19], [-1.26, -6.57, 38.79], [-5.6, -0.71, 36.4], [-1.26, -6.55, 34.97], [-5.6, -0.71, 33.59], [1.65, -3.23, 46.82], [-7.04, -1.56, 45.46], [1.64, -3.23, 43.99], [-7.05, -1.55, 41.59], [1.64, -3.22, 40.19], [-7.05, -1.55, 38.79], [1.65, -3.21, 36.4], [-7.07, -1.56, 34.93], [1.65, -3.22, 33.53], [0.2, -5.74, 46.82], [0.2, -4.06, 45.46], [0.19, -5.73, 43.99], [0.19, -4.06, 41.59], [0.19, -5.73, 40.19], [0.19, -4.06, 38.79], [0.2, -5.72, 36.39], [0.25, -4.03, 34.96], [0.2, -5.72, 33.58]], "relaxed_positions_A": [[-0.1, -5.08, 6.94], [-2.11, -6.23, 8.44], [-0.09, -2.56, 8.32], [2.16, -3.78, 10.25], [-2.23, -3.79, 10.12], [0.05, -4.98, 12.01], [-4.4, -5.05, 11.94], [-2.17, -6.27, 13.75], [0.0, -2.51, 13.75], [2.17, -3.76, 15.52], [-2.17, -3.76, 15.52], [0.0, -5.02, 17.3], [-4.35, -5.02, 17.3], [-2.17, -6.27, 19.07], [0.0, -2.51, 19.07], [2.17, -3.76, 20.85], [-2.17, -3.76, 20.85], [0.0, -5.02, 22.62], [-4.35, -5.02, 22.62], [-2.17, -6.27, 24.39], [0.0, -2.51, 24.39], [-6.49, -3.76, 26.17], [-2.19, -3.79, 26.17], [0.09, -4.98, 28.05], [-4.34, -4.98, 27.88], [-2.15, -6.31, 29.71], [0.01, -2.52, 29.71], [-2.16, -3.77, 31.02], [-2.28, -1.32, 6.94], [-4.28, -2.46, 8.44], [2.08, -6.32, 8.32], [-0.01, -0.01, 10.25], [-4.4, -0.03, 10.12], [-2.12, -1.22, 12.01], [-6.57, -1.28, 11.94], [-4.35, -2.51, 13.75], [2.17, -6.27, 13.75], [0.0, 0.0, 15.52], [-4.35, 0.0, 15.52], [-2.17, -1.25, 17.3], [-6.52, -1.25, 17.3], [-4.35, -2.51, 19.07], [2.17, -6.27, 19.07], [0.0, 0.0, 20.85], [-4.35, 0.0, 20.85], [-2.17, -1.25, 22.62], [-6.52, -1.25, 22.62], [-4.35, -2.51, 24.39], [2.17, -6.27, 24.39], [-4.32, -7.51, 26.18], [-4.37, -0.03, 26.14], [-2.1, -1.2, 28.05], [-6.54, -1.24, 27.89], [-4.35, -2.49, 29.73], [2.22, -6.26, 29.77], [0.12, -7.45, 31.14], [0.11, -0.66, 46.76], [-4.24, -6.51, 45.39], [0.1, -0.66, 43.92], [-4.24, -6.51, 41.53], [0.1, -0.66, 40.13], [-4.24, -6.51, 38.72], [0.21, -0.71, 36.33], [-4.18, -6.57, 34.82], [0.21, -0.7, 33.43], [-1.34, -3.17, 46.76], [-1.34, -1.5, 45.39], [-1.35, -3.17, 43.92], [-1.35, -1.49, 41.53], [-1.35, -3.16, 40.13], [-1.35, -1.49, 38.72], [-1.25, -3.22, 36.32], [-1.22, -1.51, 34.91], [-1.22, -3.21, 33.55], [-2.79, -5.68, 46.76], [-2.79, -4.01, 45.39], [-2.79, -5.68, 43.92], [-2.79, -4.0, 41.53], [-2.79, -5.67, 40.13], [-2.8, -4.0, 38.72], [-2.72, -5.73, 36.32], [-2.71, -4.05, 34.92], [-2.71, -5.72, 33.49], [-2.79, -0.66, 46.76], [1.55, -6.51, 45.39], [-2.79, -0.66, 43.92], [1.55, -6.51, 41.53], [-2.79, -0.66, 40.13], [1.55, -6.51, 38.72], [-2.69, -0.7, 36.34], [1.66, -6.55, 34.9], [-2.69, -0.72, 33.55], [-4.24, -3.17, 46.76], [-4.24, -1.5, 45.39], [-4.24, -3.17, 43.92], [-4.24, -1.49, 41.53], [-4.24, -3.16, 40.13], [-4.24, -1.49, 38.72], [-4.16, -3.23, 36.33], [-4.15, -1.56, 34.92], [-4.15, -3.25, 33.49], [3.0, -5.68, 46.76], [-5.69, -4.01, 45.39], [3.0, -5.68, 43.92], [-5.69, -4.0, 41.53], [3.0, -5.67, 40.13], [-5.69, -4.0, 38.72], [3.11, -5.72, 36.32], [-5.64, -4.07, 34.82], [3.09, -5.73, 33.42], [-5.69, -0.66, 46.76], [-1.34, -6.51, 45.39], [-5.69, -0.66, 43.92], [-1.35, -6.51, 41.53], [-5.69, -0.66, 40.13], [-1.35, -6.51, 38.72], [-5.59, -0.71, 36.32], [-1.27, -6.55, 34.92], [-5.61, -0.73, 33.53], [1.56, -3.17, 46.76], [-7.14, -1.5, 45.39], [1.55, -3.17, 43.92], [-7.14, -1.49, 41.53], [1.55, -3.16, 40.13], [-7.14, -1.49, 38.72], [1.66, -3.21, 36.33], [-7.09, -1.56, 34.84], [1.65, -3.23, 33.44], [0.11, -5.68, 46.76], [0.11, -4.01, 45.39], [0.1, -5.68, 43.92], [0.1, -4.0, 41.53], [0.1, -5.67, 40.13], [0.1, -4.0, 38.72], [0.22, -5.73, 36.33], [0.23, -4.04, 34.9], [0.2, -5.73, 33.54]], "largest_force_eV_per_A": 0.048}, "notes_on_the_results": {"warnings": ["PbSe's bare levels, and so the dipole, are those of its partly filled plane, and may be far from a real surface's. So may the line-up, where the crystals hardly bond.", "Spin–orbit coupling may close or invert PbSe's gap, so its edges may be out by a few tenths of an eV.", "The Fermi level has reached r²SCAN's own valence band, whose carriers hold it back, so the barriers are less sure. The edges are read just behind the relaxed atoms.", "The comparison with measurements had no search of the whole zone, and took every spin–orbit shift from r²SCAN, so it doesn't test how the edges of PbSe are found here."]}, "run_times": ["structure search with the learned potential PET-MAD and D3 (137 atoms): 148 s on 16 vCPUs (AMD EPYC).", "r²SCAN+rVV10 potentials and edges of a bulk crystal in our DFT code (2 atoms): 4 s on 16 vCPUs (AMD EPYC).", "HSE06 band edges of a bulk crystal in our DFT code (2 atoms): 6 s on 16 vCPUs (AMD EPYC).", "r²SCAN+rVV10 relaxation of a slab in our DFT code, 3 runs (56 to 137 atoms): 70 to 505 s each on 16 vCPUs (Intel Xeon).", "r²SCAN+rVV10 single point of a slab in our DFT code, 3 runs (56 to 137 atoms): 114 to 797 s each on 16 vCPUs (Intel Xeon).", "HSE06 band edges of PbSe, at listed points and over the zone, in our DFT code (2 atoms): 9 s on 16 vCPUs (Intel Xeon).", "HSE06 band edges of PbSe over the zone, without and with spin–orbit coupling, each started from r²SCAN, in our DFT code (2 atoms): 41 s on 16 vCPUs (Intel Xeon)."]}